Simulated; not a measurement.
{"formula": "Eu3P3N7", "space_group": "P2/c", "property": "orbital make-up of the electronic states", "method": {"name": "r²SCAN, with Löwdin's projections of the states", "program": "our DFT code", "known_error": "In our tests on 61 crystals, our DFT code and VASP agreed within 0.05 eV on a centre and 1 point on a share nine times in ten, but another choice of orbitals often changes a share by 10 to 60% of itself, and typically moves a centre by 0.1 eV, or by 0.3 for an early metal's d and 0.7 for a metal's p."}, "notes": ["Our DFT code projects the states on free atoms' orbitals, made orthogonal by Löwdin's method, and our own script averages over energy, so counts and shares are approximate.", "A shell's centre is the mean energy of the middle 80% of its filled states, over all its element's atoms, and its marks are the means around their 10% and 90% points. Its count includes its share of the bonds, so a formally empty shell has one too.", "Energies are from the valence-band top, and states are counted down to −12 eV. A shell may have gaps between its marks, so its centre is a mean and needn't be a level. Weight in a distant band can pull a mark far out, and the centre too.", "The shares of the highest filled and the lowest empty state are means over any states that are degenerate with them. Those within 0.3 eV can differ, since a flatter band nearby can outweigh that state.", "The rest of the states lies in shells that aren't named, such as most elements' outer s, or in no orbital, as between the atoms. Most metals' empty p shells aren't projected on, so their neighbours' counts and shares take in part of that weight.", "The d shell of Eu is wide enough to take in part of the neighbours' states, so its weight in the filled states can be too high.", "These states are calculated without spin–orbit coupling, which would split Eu 4f.", "The remaining notes are on the crystal's structure and ground state.", "r²SCAN can make the volume of a compound of divalent Eu 5% too small.", "r²SCAN puts europium's filled 4f states too high, so the real gap may be much wider than r²SCAN's.", "r²SCAN can choose the wrong magnetic order, or give one to a crystal that really has none."], "caution": "Some of these results are doubtful; see the notes after them.", "values": {"filled_shells": {"Eu 5d": {"electrons_per_atom": 1.0, "centre_eV": -5.02, "lower_mark_eV": -7.9, "upper_mark_eV": -2.3}, "Eu 4f": {"electrons_per_atom": 6.9, "centre_eV": -0.28, "lower_mark_eV": -0.5, "upper_mark_eV": -0.1}, "P 3p": {"electrons_per_atom": 1.2, "centre_eV": -8.82, "lower_mark_eV": -11.1, "upper_mark_eV": -5.2}, "N 2p": {"electrons_per_atom": 4.1, "centre_eV": -5.58, "lower_mark_eV": -9.6, "upper_mark_eV": -3.5}}, "shares_within_0.3_eV_of_the_valence_band_top_percent": {"Eu 4f": 98, "Eu 5d": 1, "N 2p": 1}, "shares_within_0.3_eV_of_the_conduction_band_bottom_percent": {"Eu 5d": 69, "Eu 4f": 13, "N 2p": 6, "P 3p": 3, "the rest": 9}, "shares_of_the_highest_filled_state_percent": {"Eu 4f": 95, "N 2p": 4, "Eu 5d": 1, "the rest": 1}, "shares_of_the_lowest_empty_state_percent": {"Eu 5d": 71, "Eu 4f": 18, "N 2p": 5, "P 3p": 1, "the rest": 5}, "other_spins_edge_below_the_valence_band_top_eV": 2.78, "other_spins_edge_above_the_conduction_band_bottom_eV": 0.62, "top_and_bottom_have_opposite_spins": false}, "structure": {"cell": {"a": 6.849, "b": 7.361, "c": 7.057, "beta": 104.78}, "sites": [["Eu", "2e", 0, 0.0421, 0.25], ["Eu", "4g", 0.234, 0.3981, 0.9477], ["P", "2f", 0.5, 0.1342, 0.25], ["P", "4g", 0.3249, 0.207, 0.5756], ["N", "2f", 0.5, 0.6991, 0.25], ["N", "4g", 0.1071, 0.2831, 0.5715], ["N", "4g", 0.3263, 0.016, 0.098], ["N", "4g", 0.3802, 0.2702, 0.3662]], "relaxed_in": "r²SCAN", "starting_structure": "a guess, made by putting other elements into another crystal's structure, and relaxing or resizing it with learned potentials"}, "ground_state": {"method": "r²SCAN", "program": "our DFT code", "energy_above_hull_meV_per_atom": 0, "magnetic_order": "ferromagnetic"}, "notes_on_the_results": {"notes": ["What a shell has below the lowest energy that is counted, as in the 2s bands of N, O and F, is left out, so its count can be short. That limit may run through a band here, so the marks and centres of P 3p may depend on it."]}, "run_times": {"this_property": ["Our DFT code, r²SCAN single point with density of states (26 atoms, 100 k-points, 576-point k-mesh for the density of states, spin-polarised): 4.8 min on 16 vCPUs (Intel Xeon)."]}}